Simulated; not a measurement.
{"material": "I4/mcm CoSn₂(110) on Cmce P(010)", "family": "metals on semiconductors and insulators", "design": {"substrate": "P", "film": "CoSn2", "fit": 1}, "method": "One abrupt interface between two stoichiometric slabs in vacuum, at 0 K, with the film strained to the substrate. Indices are on the axes of each space group's standard setting. Each crystal was relaxed beforehand in r²SCAN+rVV10 in VASP. The learned potential PET-MAD ranked its faces and endings, and with D3 chose the arrangement, and but for magnetic metals and some other magnets set the film's thinning and inner displacements and each slab's far face, which DFT holds as they are. r²SCAN+rVV10 in our DFT code (PAW, 480 eV, dipole correction) relaxed up to 6 Å on each side of the interface, and the same atoms of each slab alone, for up to three pairs of endings. The values are those of the pair with the highest work of separation less the cost of its two cuts, which is the potential's less what the bare slabs gain in DFT. Band edges are those of the unstrained bulk crystals in HSE06, plus any spin–orbit shift from r²SCAN in VASP, lined up by the atoms' potentials in each slab's middle, and followed to the interface along any field there.", "check_against_measurements": {"summary": "The barriers were compared with published measurements on 249 pairs, whatever face was measured and with a pair's two barriers related by its measured gap, and were 0.45 eV off for electrons and 0.53 for holes (root mean square), with the largest misses on wide gaps. Their differences between two substrates under one metal beat predicting none, though for electrons only narrowly without the gaps of over 5 eV, but those between two metals on one substrate didn't: they were 0.44 eV off against 0.38, though 70% of those measured at 0.2 eV or more had the right sign. The works were compared with those of 62 pairs, mostly from liquid drops on ceramics or glass and then raised by 28% (the median by which the solid metals' calculated surface energies exceed their liquids' measured surface tensions), and were 0.76 J/m² too high on average, most of all on nitrides, SiC and diamond, and their differences were worse than predicting none (1.04 against 0.54 J/m²). The dipole is unchecked. Where two metals' barriers were calculated to differ by 0.65 eV or more, the measured difference was typically a third of that, so a ranking of metals is the calculation's, and may not hold in real contacts. The 25 electron barriers that were calculated at 0.6 eV or less, with 1.5 eV or more for holes, were 0.5 eV too low on average. About a fifth of the library was added after this comparison: most of its magnets, ordered alloys and semimetals, every crystal of over 24 atoms, and those with Pr, Nd or a noble gas. Eleven electron barriers with those metals, seven of them Cr's, were then 0.77 eV off, or 0.43 without Cr on BN, which was 2.2 eV too low. Three more were stopped unfinished.", "properties": {"electron barrier": {"bar": "missed, with an error in a change of substrate of 0.63 eV, against a bar of 0.40 and 1.31 for predicting no change", "least_change_taken_as_resolved": "0.65 eV"}, "hole barrier": {"bar": "missed, with an error in a change of substrate of 0.80 eV, against a bar of 0.40 and 1.71 for predicting no change", "least_change_taken_as_resolved": "0.8 eV"}}, "failed": {"a barrier's change between two metals on one substrate": "an error of 0.44 eV, against a bar of 0.40 and 0.38 for predicting no change", "work of separation": "an error in a change of 1.04 J/m², against a bar of 0.45 and 0.54 for predicting no change"}}, "known_limit": "Against measurements of liquid metals on crystals with a gap, this method's works of separation did worse than predicting no change. They are those of ideal, clean faces, and can be many times the measured ones, above all on diamond, SiC and nitrides. Our DFT code often warns that a k-mesh, which is shifted off Γ, lacks the crystal's symmetry. For 107 bulk crystals with that warning, the HSE06 gaps were within 0.1 eV of VASP's. Its effect on the slabs is untested.", "warnings": ["Nothing tests how far the two crystals would react in time, or whether this interface could be grown. Other faces, endings or oxygen contents can give very different values."], "caution": "Some of these results are doubtful; see the notes after them.", "substrate": {"formula": "P", "space_group": "Cmce", "lattice_lengths_A": [3.287, 10.659, 4.484], "face": "(010)", "cells_in_the_ending": 1, "outer_planes_before_relaxing": "P₂, P₂ at 2.1 Å", "hse06_gap_eV": 0.39, "r2scan_rvv10_gap_without_spin_orbit_coupling_eV": 0.01, "spin_orbit_coupling_included": false, "bare_ionisation_energy_eV": 4.66, "bare_electron_affinity_eV": 4.27}, "film": {"formula": "CoSn2", "space_group": "I4/mcm", "lattice_lengths_A": [6.29, 6.29, 5.416], "face": "(110)", "cells_in_the_ending": 1, "outer_planes_before_relaxing": "Sn, Co₂ at 0.7 Å, Sn at 1.5 Å, Sn₂ at 3.0 Å", "on_the_relaxed_bare_face": "each element's outermost atom lies at a depth of 0.0 Å for Sn and 1.0 Å for Co", "note": "The lattice lengths are the unstrained crystal's, and the bare levels the strained film's.", "bare_work_function_eV": 4.52}, "fit": "5 cells of CoSn₂(110) on 8 of P(010), with [1-10] along [001], in 117.9 Å² and 250 atoms; the film is strained by +0.8% and −2.9% in the plane and +0.9% along its normal", "values": {"electron_barrier_eV": 0.23, "hole_barrier_eV": 0.16, "work_of_separation_J_per_m2": 0.62, "shortest_distance_across_A": 2.19, "interface_dipole_eV": 0.01}, "standard_errors": {"electron_barrier_eV": 0.2, "hole_barrier_eV": 0.2, "interface_dipole_eV": 0.2}, "definitions": {"electron_barrier_eV": "The substrate's conduction edge less the Fermi level.", "hole_barrier_eV": "The Fermi level less the substrate's valence edge.", "work_of_separation_J_per_m2": "The energy to part the interface into two relaxed slabs, with the film still strained.", "shortest_distance_across_A": "The shortest distance between an atom of the substrate and one of the film.", "interface_dipole_eV": "How far joining raises the film's levels against the substrate's, from where a common vacuum level puts them.", "standard_errors": "Rough allowances for tied endings, a field in a slab, charge in r²SCAN's bands or a semimetal's gap on the k-mesh. They aren't statistical, and leave out the method's own error."}, "search": ["the learned potential PET-MAD, with D3's dispersion, relaxed 30 placings of 3 pairs of endings, and has a work of separation of 0.82 J/m² for this one", "P ends, before relaxing and in one cell of its face, in P₂, P₂ at 2.1 Å", "CoSn₂ ends, before relaxing and in one cell of its face, in Sn, Co₂ at 0.7 Å, Sn at 1.5 Å, Sn₂ at 3.0 Å"], "other_endings": ["in the same DFT with CoSn₂ ending in Sn, Sn at 1.5 Å, Co₂ at 2.2 Å, Sn at 3.0 Å (the cut goes through a plane of Sn₂, and leaves it partly filled, with Sn), which ranks 0.15 J/m² behind: electron barrier 0.23 eV, hole barrier 0.16 eV, dipole −0.02 eV and work of separation 0.38 J/m², with a bare work function of 4.48 eV for CoSn₂ and Sn–P nearest across (its joined cell's furthest atom, of Sn, moved 1.96 Å; less sure, for charge in r²SCAN's own bands, a rearranged joined cell and a rearranged bare slab)", "in the same DFT with CoSn₂ ending in Sn₂, Sn at 1.5 Å, Co₂ at 2.2 Å, Sn at 3.0 Å, which ranks 0.20 J/m² behind: electron barrier 0.39 eV, hole barrier 0.01 eV, dipole −0.23 eV and work of separation 0.40 J/m², with a bare work function of 4.43 eV for CoSn₂ and Sn–P nearest across (its joined cell's furthest atom, of P, moved 0.15 Å; less sure, for charge in r²SCAN's own bands)"], "bonding": "shortest distance across 2.19 Å (Co–P, the film's atom first); contacts within 1.17 times their covalent radii and 0.7 Å of both atoms' shortest: Co–P 5.1 per nm² at 2.19–2.26 Å, Sn–P 5.1 per nm² at 2.57–2.85 Å", "structure": {"cell_A": [[0.0, 8.967, 0.0], [-13.149, -4.484, 0.0], [0.0, 0.0, 50.4]], "symbols": "P P P P P P P P P P P P P P P P P P P P P P P P P P P P P P P P P P P P P P P P P P P P P P P P P P P P P P P P P P P P P P P P P P P P P P P P P P P P P P P P P P P P P P P P P P P P P P P P P P P P P P P P P P P P P P P P P P P P P P P P P P P P P P P P P P P P P P P P P P P P P P P P P P P P P P P P P P P P P P P P Sn Sn Sn Co Co Sn Sn Sn Sn Co Co Sn Sn Sn Sn Co Co Sn Sn Sn Sn Co Co Sn Sn Sn Sn Co Co Sn Sn Sn Sn Co Co Sn Sn Sn Sn Co Co Sn Sn Sn Sn Co Co Sn Sn Sn Sn Co Co Sn Sn Sn Sn Co Co Sn Sn Sn Sn Co Co Sn Sn Sn Sn Co Co Sn Sn Sn Sn Co Co Sn Sn Sn Sn Co Co Sn Sn Sn Sn Co Co Sn", "substrate_atoms": 160, "positions_from_the_learned_potential_A": [[-8.23, 1.89, 6.6], [-9.87, 0.44, 6.59], [-8.23, 2.67, 8.69], [-9.87, 4.14, 8.69], [-9.86, 1.85, 11.91], [-8.22, 0.39, 11.91], [-9.86, 2.63, 14.02], [-8.22, 4.1, 14.02], [-8.22, 1.85, 17.24], [-9.86, 0.39, 17.24], [-8.22, 2.63, 19.35], [-9.86, 4.1, 19.35], [-9.86, 1.85, 22.57], [-8.22, 0.39, 22.57], [-9.86, 2.63, 24.68], [-8.22, 4.1, 24.68], [-8.21, 2.21, 27.83], [-9.88, 0.77, 27.68], [-8.21, 2.8, 30.05], [-9.79, 4.36, 29.99], [-8.23, -2.59, 6.6], [-9.87, 4.92, 6.59], [-8.23, -1.81, 8.69], [-9.87, -0.35, 8.69], [-9.86, -2.63, 11.91], [-8.22, 4.87, 11.91], [-9.86, -1.85, 14.02], [-8.22, -0.39, 14.02], [-8.22, -2.63, 17.24], [-9.86, 4.87, 17.24], [-8.22, -1.85, 19.35], [-9.86, -0.39, 19.35], [-9.86, -2.63, 22.57], [-8.22, 4.87, 22.57], [-9.86, -1.85, 24.68], [-8.22, -0.39, 24.68], [-8.21, -2.4, 27.78], [-9.89, 5.14, 27.85], [-8.21, -1.58, 29.88], [-9.84, -0.12, 29.73], [-4.94, 1.89, 6.6], [-6.58, 0.44, 6.59], [-4.94, 2.67, 8.69], [-6.58, 4.14, 8.69], [-6.57, 1.85, 11.91], [-4.93, 0.39, 11.91], [-6.57, 2.63, 14.02], [-4.93, 4.1, 14.02], [-4.93, 1.85, 17.24], [-6.57, 0.39, 17.24], [-4.93, 2.63, 19.35], [-6.57, 4.1, 19.35], [-6.57, 1.85, 22.57], [-4.93, 0.39, 22.57], [-6.57, 2.63, 24.68], [-4.93, 4.1, 24.68], [-4.9, 2.21, 28.03], [-6.53, 0.77, 27.69], [-4.84, 3.05, 30.31], [-6.62, 4.36, 29.99], [-4.94, 6.38, 6.6], [-6.58, 4.92, 6.59], [-4.94, 7.16, 8.69], [-6.58, -0.35, 8.69], [-6.57, 6.34, 11.91], [-4.93, 4.87, 11.91], [-6.57, -1.85, 14.02], [-4.93, -0.39, 14.02], [-4.93, 6.34, 17.24], [-6.57, 4.87, 17.24], [-4.93, 7.11, 19.35], [-6.57, -0.39, 19.35], [-6.57, 6.34, 22.57], [-4.93, 4.87, 22.57], [-6.57, -1.85, 24.68], [-4.93, -0.39, 24.68], [-4.94, 6.66, 28.0], [-6.52, 5.14, 27.86], [-4.85, -1.48, 30.2], [-6.57, -0.12, 29.73], [-1.65, 1.89, 6.6], [-3.3, 0.44, 6.59], [-1.65, 2.67, 8.69], [-3.3, 4.14, 8.69], [-3.29, 1.85, 11.91], [-1.64, 0.39, 11.91], [-3.29, 2.63, 14.02], [-1.64, 4.1, 14.02], [-1.64, 1.85, 17.24], [-3.29, 0.39, 17.24], [-1.64, 2.63, 19.35], [-3.29, 4.1, 19.35], [-3.29, 1.85, 22.57], [-1.64, 0.39, 22.57], [-3.29, 2.63, 24.68], [-1.64, 4.1, 24.68], [-1.64, 2.24, 27.97], [-3.27, 0.76, 27.8], [-1.62, 3.07, 30.17], [-3.26, 4.43, 29.61], [-1.65, 6.38, 6.6], [-3.3, 4.92, 6.59], [-1.65, 7.16, 8.69], [-3.3, -0.35, 8.69], [-3.29, 6.34, 11.91], [-1.64, 4.87, 11.91], [-3.29, 7.11, 14.02], [-1.64, -0.39, 14.02], [-1.64, 6.34, 17.24], [-3.29, 4.87, 17.24], [-1.64, 7.11, 19.35], [-3.29, -0.39, 19.35], [-3.29, 6.34, 22.57], [-1.64, 4.87, 22.57], [-3.29, 7.11, 24.68], [-1.64, -0.39, 24.68], [-1.62, 6.72, 27.97], [-3.26, 5.3, 27.59], [-1.64, 7.55, 30.17], [-3.28, 0.05, 29.9], [-11.51, -2.59, 6.6], [-0.01, 0.44, 6.59], [-11.51, -1.81, 8.69], [-0.01, 4.14, 8.69], [0.0, 1.85, 11.91], [-11.5, 4.87, 11.91], [0.0, 2.63, 14.02], [-11.5, -0.39, 14.02], [-11.5, -2.63, 17.24], [0.0, 0.39, 17.24], [-11.5, -1.85, 19.35], [0.0, 4.1, 19.35], [0.0, 1.85, 22.57], [-11.5, 4.87, 22.57], [0.0, 2.63, 24.68], [-11.5, -0.39, 24.68], [-11.47, -2.3, 27.99], [-13.15, -3.66, 27.59], [-11.56, -1.48, 30.2], [-13.14, 0.05, 29.91], [-11.51, 1.89, 6.6], [-0.01, 4.92, 6.59], [-11.51, 2.67, 8.69], [-0.01, 8.62, 8.69], [0.0, 6.34, 11.91], [-11.5, 0.39, 11.91], [0.0, 7.11, 14.02], [-11.5, 4.1, 14.02], [-11.5, 1.85, 17.24], [0.0, 4.87, 17.24], [-11.5, 2.63, 19.35], [0.0, 8.58, 19.35], [0.0, 6.34, 22.57], [-11.5, 0.39, 22.57], [0.0, 7.11, 24.68], [-11.5, 4.1, 24.68], [-11.51, 2.21, 28.03], [-13.14, 0.76, 27.8], [-11.57, 3.06, 30.3], [-0.0, 8.92, 29.6], [-0.3, 2.33, 43.8], [-0.31, 8.24, 43.81], [-0.31, 5.28, 42.39], [-12.14, -1.44, 41.47], [-1.62, 3.04, 41.48], [-0.31, 0.8, 40.83], [-0.31, 6.75, 39.31], [-0.31, 3.81, 39.31], [-0.31, 0.8, 37.84], [-1.62, 3.04, 37.09], [-12.14, -1.44, 37.08], [-0.32, 5.28, 36.24], [-0.33, 2.28, 34.82], [-0.32, 8.26, 34.79], [-0.25, 5.23, 33.07], [-11.99, -1.48, 32.41], [-1.64, 2.99, 32.44], [-0.24, 0.85, 31.98], [-10.82, 2.33, 43.8], [-10.82, -0.73, 43.81], [-10.82, -3.69, 42.39], [-9.51, 3.04, 41.47], [-12.14, 3.04, 41.48], [-10.83, 0.8, 40.83], [-10.83, -2.21, 39.31], [-10.83, 3.81, 39.31], [-10.82, 0.8, 37.84], [-12.14, 3.04, 37.09], [-9.51, 3.04, 37.08], [-10.85, -3.69, 36.3], [-10.86, 2.3, 34.9], [-10.89, -0.68, 34.92], [-10.79, 5.27, 33.33], [-9.44, 3.06, 32.84], [-12.05, 3.02, 32.48], [-10.62, 0.84, 32.04], [-8.19, -2.16, 43.8], [-8.19, 3.75, 43.81], [-8.2, 0.8, 42.39], [-6.88, -1.44, 41.47], [-9.51, -1.44, 41.48], [-8.2, 5.28, 40.83], [-8.2, 2.27, 39.31], [-8.2, -0.67, 39.31], [-8.19, 5.28, 37.84], [-9.51, -1.44, 37.09], [-6.88, -1.44, 37.08], [-8.19, 0.81, 36.37], [-8.2, -2.19, 35.0], [-8.2, 3.83, 34.97], [-8.2, 0.79, 33.49], [-6.89, -1.42, 32.94], [-9.5, -1.42, 32.93], [-8.2, 5.44, 32.05], [-5.56, 2.33, 43.8], [-5.56, -0.73, 43.81], [-5.57, 5.28, 42.39], [-4.25, 3.04, 41.47], [-6.88, 3.04, 41.48], [-5.57, 0.8, 40.83], [-5.57, 6.75, 39.31], [-5.57, 3.81, 39.31], [-5.56, 0.8, 37.84], [-6.88, 3.04, 37.09], [-4.25, 3.04, 37.08], [-5.54, 5.28, 36.3], [-5.54, 2.3, 34.9], [-5.51, -0.68, 34.92], [-5.6, 5.27, 33.33], [-4.35, 3.03, 32.49], [-6.94, 3.06, 32.85], [-5.77, 0.84, 32.05], [-2.93, 6.81, 43.8], [-2.94, 3.75, 43.81], [-2.94, 0.8, 42.39], [-1.62, 7.52, 41.47], [-4.25, -1.44, 41.48], [-2.94, 5.28, 40.83], [-2.94, 2.27, 39.31], [-2.94, -0.67, 39.31], [-2.94, 5.28, 37.84], [-4.25, -1.44, 37.09], [-1.62, 7.52, 37.08], [-2.92, 0.79, 36.24], [-2.91, 6.77, 34.82], [-2.93, 3.78, 34.79], [-2.99, 0.75, 33.07], [-1.61, 7.47, 32.45], [-4.41, -1.48, 32.4], [-3.01, 5.33, 31.98]], "relaxed_positions_A": [[-8.23, 1.89, 6.6], [-9.87, 0.44, 6.59], [-8.23, 2.67, 8.69], [-9.87, 4.14, 8.69], [-9.86, 1.85, 11.91], [-8.22, 0.39, 11.91], [-9.86, 2.63, 14.02], [-8.22, 4.1, 14.02], [-8.22, 1.85, 17.24], [-9.86, 0.39, 17.24], [-8.22, 2.63, 19.35], [-9.86, 4.1, 19.35], [-9.86, 1.85, 22.57], [-8.22, 0.39, 22.57], [-9.86, 2.63, 24.68], [-8.22, 4.1, 24.68], [-8.21, 2.16, 27.83], [-9.89, 0.73, 27.71], [-8.21, 2.81, 30.06], [-9.79, 4.4, 29.98], [-8.23, -2.59, 6.6], [-9.87, 4.92, 6.59], [-8.23, -1.81, 8.69], [-9.87, -0.35, 8.69], [-9.86, -2.63, 11.91], [-8.22, 4.87, 11.91], [-9.86, -1.85, 14.02], [-8.22, -0.39, 14.02], [-8.22, -2.63, 17.24], [-9.86, 4.87, 17.24], [-8.22, -1.85, 19.35], [-9.86, -0.39, 19.35], [-9.86, -2.63, 22.57], [-8.22, 4.87, 22.57], [-9.86, -1.85, 24.68], [-8.22, -0.39, 24.68], [-8.21, -2.4, 27.78], [-9.88, 5.12, 27.81], [-8.2, -1.58, 29.93], [-9.85, -0.12, 29.79], [-4.94, 1.89, 6.6], [-6.58, 0.44, 6.59], [-4.94, 2.67, 8.69], [-6.58, 4.14, 8.69], [-6.57, 1.85, 11.91], [-4.93, 0.39, 11.91], [-6.57, 2.63, 14.02], [-4.93, 4.1, 14.02], [-4.93, 1.85, 17.24], [-6.57, 0.39, 17.24], [-4.93, 2.63, 19.35], [-6.57, 4.1, 19.35], [-6.57, 1.85, 22.57], [-4.93, 0.39, 22.57], [-6.57, 2.63, 24.68], [-4.93, 4.1, 24.68], [-4.89, 2.15, 27.99], [-6.52, 0.73, 27.72], [-4.87, 3.1, 30.39], [-6.63, 4.4, 29.98], [-4.94, 6.38, 6.6], [-6.58, 4.92, 6.59], [-4.94, 7.16, 8.69], [-6.58, -0.35, 8.69], [-6.57, 6.34, 11.91], [-4.93, 4.87, 11.91], [-6.57, -1.85, 14.02], [-4.93, -0.39, 14.02], [-4.93, 6.34, 17.24], [-6.57, 4.87, 17.24], [-4.93, 7.11, 19.35], [-6.57, -0.39, 19.35], [-6.57, 6.34, 22.57], [-4.93, 4.87, 22.57], [-6.57, -1.85, 24.68], [-4.93, -0.39, 24.68], [-4.95, 6.61, 27.95], [-6.54, 5.12, 27.8], [-4.86, -1.52, 30.26], [-6.56, -0.12, 29.79], [-1.65, 1.89, 6.6], [-3.3, 0.44, 6.59], [-1.65, 2.67, 8.69], [-3.3, 4.14, 8.69], [-3.29, 1.85, 11.91], [-1.64, 0.39, 11.91], [-3.29, 2.63, 14.02], [-1.64, 4.1, 14.02], [-1.64, 1.85, 17.24], [-3.29, 0.39, 17.24], [-1.64, 2.63, 19.35], [-3.29, 4.1, 19.35], [-3.29, 1.85, 22.57], [-1.64, 0.39, 22.57], [-3.29, 2.63, 24.68], [-1.64, 4.1, 24.68], [-1.66, 2.16, 27.94], [-3.27, 0.7, 27.76], [-1.62, 3.06, 30.24], [-3.26, 4.44, 29.67], [-1.65, 6.38, 6.6], [-3.3, 4.92, 6.59], [-1.65, 7.16, 8.69], [-3.3, -0.35, 8.69], [-3.29, 6.34, 11.91], [-1.64, 4.87, 11.91], [-3.29, 7.11, 14.02], [-1.64, -0.39, 14.02], [-1.64, 6.34, 17.24], [-3.29, 4.87, 17.24], [-1.64, 7.11, 19.35], [-3.29, -0.39, 19.35], [-3.29, 6.34, 22.57], [-1.64, 4.87, 22.57], [-3.29, 7.11, 24.68], [-1.64, -0.39, 24.68], [-1.61, 6.64, 27.94], [-3.26, 5.23, 27.61], [-1.64, 7.54, 30.24], [-3.3, 0.0, 29.92], [-11.51, -2.59, 6.6], [-0.01, 0.44, 6.59], [-11.51, -1.81, 8.69], [-0.01, 4.14, 8.69], [0.0, 1.85, 11.91], [-11.5, 4.87, 11.91], [0.0, 2.63, 14.02], [-11.5, -0.39, 14.02], [-11.5, -2.63, 17.24], [0.0, 0.39, 17.24], [-11.5, -1.85, 19.35], [0.0, 4.1, 19.35], [0.0, 1.85, 22.57], [-11.5, 4.87, 22.57], [0.0, 2.63, 24.68], [-11.5, -0.39, 24.68], [-11.47, -2.36, 27.96], [-13.16, -3.74, 27.62], [-11.56, -1.51, 30.25], [-13.12, 0.01, 29.91], [-11.51, 1.89, 6.6], [-0.01, 4.92, 6.59], [-11.51, 2.67, 8.69], [-0.01, 8.62, 8.69], [0.0, 6.34, 11.91], [-11.5, 0.39, 11.91], [0.0, 7.11, 14.02], [-11.5, 4.1, 14.02], [-11.5, 1.85, 17.24], [0.0, 4.87, 17.24], [-11.5, 2.63, 19.35], [0.0, 8.58, 19.35], [0.0, 6.34, 22.57], [-11.5, 0.39, 22.57], [0.0, 7.11, 24.68], [-11.5, 4.1, 24.68], [-11.52, 2.15, 27.97], [-13.14, 0.7, 27.75], [-11.54, 3.1, 30.38], [-0.0, 8.92, 29.67], [-0.31, 2.35, 43.87], [-0.31, 8.26, 43.87], [-0.31, 5.3, 42.45], [-12.14, -1.42, 41.54], [-1.62, 3.06, 41.54], [-0.31, 0.82, 40.89], [-0.31, 6.78, 39.38], [-0.31, 3.83, 39.38], [-0.31, 0.82, 37.91], [-1.62, 3.06, 37.15], [-12.14, -1.42, 37.15], [-0.32, 5.3, 36.31], [-0.33, 2.33, 34.89], [-0.32, 8.28, 34.87], [-0.27, 5.29, 33.15], [-12.0, -1.45, 32.45], [-1.64, 3.05, 32.5], [-0.25, 0.88, 32.05], [-10.83, 2.35, 43.87], [-10.83, -0.71, 43.87], [-10.83, -3.67, 42.45], [-9.51, 3.06, 41.54], [-12.14, 3.06, 41.54], [-10.83, 0.82, 40.89], [-10.83, -2.19, 39.38], [-10.83, 3.83, 39.38], [-10.83, 0.82, 37.91], [-12.14, 3.06, 37.15], [-9.51, 3.06, 37.15], [-10.85, -3.67, 36.37], [-10.86, 2.33, 34.97], [-10.86, -0.69, 34.97], [-10.8, 5.29, 33.38], [-9.48, 3.05, 32.9], [-12.06, 3.06, 32.51], [-10.66, 0.84, 32.12], [-8.2, -2.14, 43.87], [-8.2, 3.77, 43.87], [-8.2, 0.82, 42.45], [-6.88, -1.42, 41.54], [-9.51, -1.42, 41.54], [-8.2, 5.3, 40.89], [-8.2, 2.29, 39.38], [-8.2, -0.65, 39.38], [-8.2, 5.3, 37.91], [-9.51, -1.42, 37.15], [-6.88, -1.42, 37.15], [-8.2, 0.82, 36.4], [-8.2, -2.18, 35.04], [-8.2, 3.81, 35.01], [-8.2, 0.8, 33.51], [-6.9, -1.43, 32.95], [-9.5, -1.44, 32.96], [-8.2, 5.37, 32.13], [-5.57, 2.35, 43.87], [-5.57, -0.71, 43.87], [-5.57, 5.3, 42.45], [-4.25, 3.06, 41.54], [-6.88, 3.06, 41.54], [-5.57, 0.82, 40.89], [-5.57, 6.78, 39.38], [-5.57, 3.83, 39.38], [-5.57, 0.82, 37.91], [-6.88, 3.06, 37.15], [-4.25, 3.06, 37.15], [-5.55, 5.3, 36.37], [-5.54, 2.33, 34.97], [-5.53, -0.68, 34.97], [-5.6, 5.29, 33.38], [-4.34, 3.07, 32.52], [-6.92, 3.06, 32.9], [-5.74, 0.85, 32.11], [-2.94, 6.83, 43.87], [-2.94, 3.77, 43.87], [-2.94, 0.82, 42.45], [-1.62, 7.55, 41.54], [-4.25, -1.42, 41.54], [-2.94, 5.3, 40.89], [-2.94, 2.29, 39.38], [-2.94, -0.65, 39.38], [-2.94, 5.3, 37.91], [-4.25, -1.42, 37.15], [-1.62, 7.54, 37.15], [-2.92, 0.82, 36.31], [-2.92, 6.81, 34.89], [-2.93, 3.79, 34.87], [-2.98, 0.81, 33.16], [-1.61, 7.53, 32.5], [-4.4, -1.44, 32.46], [-3.0, 5.37, 32.05]], "largest_force_eV_per_A": 0.069}, "notes_on_the_results": {"warnings": ["r²SCAN all but closes P's gap, so its edges are less sure.", "The Fermi level has reached r²SCAN's own valence band, whose carriers hold it back, so the barriers are less sure. The edges are read just behind the relaxed atoms."]}, "run_times": ["structure search with the learned potential PET-MAD and D3 (250 atoms): 649 s on 16 vCPUs (AMD EPYC).", "r²SCAN+rVV10 potentials and edges of a bulk crystal in our DFT code (4 atoms): 6 s on 16 vCPUs (AMD EPYC).", "HSE06 band edges of a bulk crystal in our DFT code (4 atoms): 7 s on 16 vCPUs (AMD EPYC).", "r²SCAN+rVV10 relaxation of a slab in our DFT code, 7 runs (90 to 250 atoms): 48 to 2,190 s each on 16 vCPUs (Intel Xeon).", "r²SCAN+rVV10 single point of a slab in our DFT code, 3 runs (250 atoms): 446 to 1,043 s each on 60 vCPUs (Intel Xeon).", "r²SCAN+rVV10 single point of a slab in our DFT code, 4 runs (90 to 160 atoms): 123 to 514 s each on 16 vCPUs (Intel Xeon)."]}